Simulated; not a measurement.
{"property": "cleavage with guests", "host": "CoSi2", "host_structure": "fluorite-type", "plane": "(1 1 1)", "guest": "C between sites", "coverage": "2.05 per nm², which is 1 in 4 of the plane's own cells", "series": ["The cleavage of fluorite-type CoSi2 on (1 1 1), with guests between sites, 1 in 4 cells", "The cleavage of fluorite-type CoSi2 on (1 1 1), with C between sites"], "definition": "The guests lie in an ordered sheet at the cut. The work of separation is the energy to part the crystal at a cut, per unit area, and so is the sum of the two new faces' energies. The rigid one moves the two sides apart with no atom relaxed, and the traction is its slope with the opening. The relaxed work's change for each guest is the guest's energy on the new face less that in the crystal, which is the segregation energy in Rice and Wang's theory of embrittlement. A negative one weakens the crystal. The number of guests is fixed, as in a fast fracture, and every cell is neutral. The relaxed work takes them from their lowest form in the crystal to their lowest on a face, and the rigid one parts the crystal as it has relaxed around them. The rigid values are those of one cut. The cut one layer further along, or one that leaves the guests on the other half, can be weaker. Other defects of the same atoms in the crystal, such as a guest on a host atom's site, with that atom pushed out, weren't searched, and may be lower. The z axis is the plane's normal, so a slab's upper face is (1 1 1).", "method": "r²SCAN in VASP 6.6.1 (a patched build), on 48 sites that are 12.3 Å thick, in a cell of 7.51 × 7.51 Å at 60°, with about 12.5 Å of vacuum once they're apart. The learned potential PET-MAD ranked the plane's cuts, of which r²SCAN's lowest was taken, and searched the clean faces for a reconstruction in this cell. It then relaxed the guest from a grid over the faces and from just under them, and from the crystal's empty spheres near the cut, in 145 relaxations. r²SCAN relaxed the lowest forms, and every value and structure here is DFT's. In the crystal the plane's lattice was held, and the cell's lean and height relaxed on the coarser mesh, so the traction at no opening isn't quite zero. The search held that lean, so it may have missed a lower form that needs a slide. Moments were tried with the guest in the crystal and on a face. In the guest's relaxations, the host's own atoms were given moments only on a face whose clean form has some. Proposed forms in which a layer peels off were left out, since in a metastable crystal they begin another phase. So were clean faces on which the search's heat or hard shakes had put an atom on another element's site, or sunk one metal below another, which takes diffusion. The slab's middle, with 16 of its atoms, was held as in the crystal. The rest was relaxed on 12 k-points, and the energy is on 36 k-points, with Methfessel–Paxton smearing of 0.2 eV and, where its faces differ, a dipole correction. A relaxation had that only if the slab has a gap and its two vacuum levels differ by over 1 eV. The closed cell has the same points in the plane, and its cut was opened by lengthening its third vector, with fewer points along that as it opens, which can move the curve's tail by up to 3% of the work. All values are from plane waves to 600 eV and the PAW datasets Co_sv_GW, Si and C_GW_new. Stresses were corrected for the basis's Pulay stress. Moments, parallel on each face, were tried on any d elements among the atoms that lose bonds. A magnetic state is given if it's over 4 meV lower, so where moments are just setting in, a traction can be too high by a few per cent of the peak. PBEsol, RPBE and r²SCAN+rVV10 repeated the key energies, and the traction at r²SCAN's peak, as single points on its structures, strained to their own lattices, but for r²SCAN+rVV10, which is on r²SCAN's. The other functionals had the starting moments of r²SCAN's magnetic states, and tried no others. Bader's charges are from critic2. Neighbours are listed out to 2.81 Å, or to 1.22 times the nearest one's distance if that is more, and gaps are those on the k-mesh. There is no spin–orbit coupling, zero-point motion or temperature.", "known_errors": "Values of this sort haven't been checked against measurements. In a few tests, a finer k-mesh, a thicker slab or single points in a second code, our DFT code, moved a guest's change in the relaxed work by about 0.01 eV, or under 1% of its cell's work. A harder search of 9 random cases moved none by over 0.01 eV. Those forms are included, but a face, or a guest on a site, may have a lower one too. The changes in the rigid work and the traction depend far more on the guest's form, and on how it lies to the cut: with N in AlN, two equally low forms give the first as 0.0 and −1.0 eV. ", "change_in_the_relaxed_work_eV_per_guest": {"r2SCAN": -0.95, "PBEsol": -0.82, "RPBE": -0.87, "r2SCAN+rVV10": -0.92}, "agreement_on_that_change": "The methods agree on the sign. They span 0.13 eV, or 15% of their mean size.", "change_in_the_relaxed_work_percent": {"r2SCAN": -9.3, "PBEsol": -7.8, "RPBE": -10.6, "r2SCAN+rVV10": -7.9}, "change_in_the_rigid_work_eV_per_guest": {"r2SCAN": -0.44, "PBEsol": -0.23, "RPBE": -0.34, "r2SCAN+rVV10": -0.39}, "change_in_the_peak_traction_percent": {"r2SCAN": -1.9, "PBEsol": 1.0, "RPBE": 0.0, "r2SCAN+rVV10": -2.3}, "agreement_on_the_traction's_change": "A method is within 1.5 percentage points of zero, so the sign is unsure. The methods span 3.3 percentage points, or 254% of their mean size.", "relaxed_work_of_separation_J_per_m2": {"with_guests": {"r2SCAN": 3.05, "PBEsol": 3.15, "RPBE": 2.35, "r2SCAN+rVV10": 3.54}, "clean": {"r2SCAN": 3.36, "PBEsol": 3.42, "RPBE": 2.63, "r2SCAN+rVV10": 3.84}}, "peak_traction_GPa": {"with_guests": {"r2SCAN": 30.1, "PBEsol": 29.4, "RPBE": 25.2, "r2SCAN+rVV10": 31.1}, "clean": {"r2SCAN": 30.7, "PBEsol": 29.2, "RPBE": 25.2, "r2SCAN+rVV10": 31.8}}, "cut": {"bonds_broken_in_the_cell": "8 Co–Si of 2.30 Å, 12 Si–Si of 2.66 Å", "outermost_atoms": "4 Si on both faces", "gap_between_its_atomic_planes_ang": 1.53}, "perfect_crystal_r2SCAN": {"space_group": "Fm-3m (225)", "conventional_cell_to_which_the_indices_refer": {"a_ang": 5.313}, "atoms": [{"element": "Si", "neighbours_ang": "4 Co at 2.300, 6 Si at 2.656", "bader_charge_e": 0.61}, {"element": "Co", "neighbours_ang": "8 Si at 2.300", "bader_charge_e": -1.22}]}, "guest_in_the_crystal_r2SCAN": {"distance_from_the_cut's_middle_ang": 1.84, "neighbours_ang": "1 Si at 2.045, 2 Si at 2.069, 1 Co at 2.071, 1 Si at 2.110", "bader_charge_e": -2.11, "expansion_along_the_normal_ang": 0.09, "slide_of_the_two_halves_past_each_other_ang": 0.08, "starts_on_the_coarser_mesh": [{"start": "one of the search's", "ended": "as the one given"}, {"start": "one of the search's", "energy_eV": 0.04, "distance_from_the_cut's_middle_ang": 0.0, "neighbours_ang": "2 Si at 1.777, 2 Co at 1.786"}, {"start": "one of the search's", "energy_eV": 0.09, "distance_from_the_cut's_middle_ang": 1.6, "neighbours_ang": "2 Si at 1.763, 2 Co at 1.808"}, {"start": "one of the search's", "energy_eV": 0.84, "distance_from_the_cut's_middle_ang": 0.48, "neighbours_ang": "1 Si at 1.749, 1 Co at 1.991, 1 Co at 2.081, 1 Co at 2.106, 1 Si at 2.109, 1 Si at 2.128, 1 Si at 2.575, 1 Si at 2.736"}, {"start": "a shake of the best", "energy_eV": 0.0}], "structure": {"cell_ang": [[7.513, 0.0, 0.0], [3.757, 6.507, 0.0], [-3.824, -2.208, 12.363]], "atoms_ang": ["Si -3.987 -2.307 9.834", "Co -3.050 -1.766 11.721", "Si -5.688 -3.289 11.650", "Si 1.962 1.128 1.056", "Co 3.766 2.170 1.516", "Si -0.048 -0.032 2.375", "Si 3.763 2.168 3.858", "Co 5.644 3.254 4.604", "Si 1.868 1.074 5.397", "Si 5.640 3.251 6.916", "Co 7.546 4.352 7.715", "Si 3.751 2.161 8.442", "Si -1.860 1.062 10.003", "Co -0.031 2.184 10.856", "Si -3.975 0.201 11.615", "Si 3.711 4.319 0.809", "Co 5.584 5.443 1.483", "Si 1.874 3.254 2.359", "Si 5.619 5.420 3.850", "Co 7.498 6.503 4.622", "Si 3.754 4.323 5.400", "Si 7.506 6.514 6.917", "Co 9.389 7.575 7.728", "Si 5.610 5.420 8.455", "Si -0.006 -2.149 10.003", "Co 1.880 -1.127 10.856", "Si -1.809 -3.550 11.615", "Si 5.600 1.047 0.809", "Co 7.510 2.107 1.483", "Si 3.760 -0.011 2.359", "Si 7.508 2.149 3.850", "Co 9.385 3.234 4.622", "Si 5.625 1.082 5.400", "Si 9.398 3.236 6.917", "Co 11.259 4.336 7.728", "Si 7.503 2.141 8.455", "Si 1.825 1.049 9.977", "Co 3.774 2.174 10.754", "Si -0.021 -0.017 11.578", "Si 7.526 4.340 0.823", "Co 9.354 5.396 1.584", "Si 5.638 3.250 2.312", "Si 9.383 5.412 3.906", "Co 11.260 6.496 4.644", "Si 7.516 4.334 5.402", "Si 11.256 6.494 6.922", "Co 13.133 7.577 7.721", "Si 9.410 5.428 8.487", "C -1.560 -0.906 10.568"]}}, "guest_on_a_face_r2SCAN": {"face": "upper", "height_over_the_host's_outermost_atom_ang": -0.89, "neighbours_ang": "1 Co at 1.786, 1 Si at 1.805, 1 Si at 1.904, 1 Co at 1.917", "bader_charge_e": -1.71, "work_function_eV": {"upper_face": 4.77, "lower_face": 5.22}, "starts_on_the_coarser_mesh": [{"start": "one of the search's", "ended": "as the one given"}, {"start": "one of the search's", "energy_eV": 0.43, "face": "upper", "height_over_the_host's_outermost_atom_ang": 0.51, "neighbours_ang": "1 Co at 1.771, 2 Si at 1.898, 1 Si at 2.510"}, {"start": "one of the search's", "energy_eV": 0.88, "face": "upper", "height_over_the_host's_outermost_atom_ang": 0.87, "neighbours_ang": "1 Co at 1.676, 1 Si at 1.862"}, {"start": "a shake of the best", "energy_eV": 0.0}], "structure": {"cell_ang": [[7.513, 0.0, 0.0], [3.757, 6.507, 0.0], [0.0, 0.0, 23.2]], "atoms_ang": ["Si -0.003 0.000 6.386", "Co 1.874 1.085 7.030", "Si -1.882 -1.082 7.788", "Si 1.876 1.087 9.332", "Co 3.757 2.169 10.084", "Si 0.000 0.000 10.851", "Si 3.757 2.169 12.385", "Co 5.635 3.253 13.151", "Si 1.882 1.087 13.922", "Si 5.573 3.316 15.376", "Co 7.513 4.189 16.270", "Si 3.788 2.229 16.843", "Si 1.876 3.253 6.383", "Co 3.752 4.339 7.035", "Si -0.005 2.172 7.795", "Si 3.756 4.339 9.333", "Co 5.635 5.422 10.084", "Si 1.878 3.253 10.851", "Si 5.635 5.422 12.385", "Co 7.513 6.507 13.151", "Si 3.742 4.366 13.884", "Si 7.572 6.425 15.457", "Co 9.421 7.601 16.240", "Si 5.660 5.421 16.819", "Si 3.753 0.001 6.383", "Co 5.631 1.085 7.026", "Si 1.876 -1.084 7.790", "Si 5.638 1.087 9.329", "Co 7.513 2.169 10.084", "Si 3.757 0.000 10.851", "Si 7.513 2.169 12.385", "Co 9.392 3.253 13.151", "Si 5.634 1.074 13.901", "Si 9.466 3.233 15.398", "Co 11.286 4.384 16.209", "Si 8.309 2.399 17.509", "Si 5.631 3.253 6.381", "Co 7.510 4.340 7.022", "Si 3.754 2.171 7.790", "Si 7.514 4.334 9.325", "Co 9.392 5.422 10.084", "Si 5.635 3.253 10.851", "Si 9.392 5.422 12.385", "Co 11.270 6.507 13.151", "Si 7.514 4.330 13.906", "Si 11.338 6.542 15.419", "Co 13.290 7.552 16.228", "Si 9.378 5.394 16.799", "C 6.741 2.469 16.617"]}}, "clean_slab_r2SCAN": {"work_function_eV": 5.18, "largest_move_from_the_crystal's_sites_ang": 0.13}, "rigid_opening_with_guests_r2SCAN": {"columns": ["opening_ang", "energy_J_per_m2", "traction_GPa"], "rows": ["0 | 0.0 | 0.24", "0.25 | 0.391 | 26.1", "0.45 | 0.966 | 30.1", "0.65 | 1.543 | 27.1", "0.9 | 2.134 | 20.1", "1.4 | 2.782 | 7.66", "2.2 | 3.126 | 2.56", "apart | 3.338 | –"]}, "rigid_opening_clean_r2SCAN": {"columns": ["opening_ang", "energy_J_per_m2", "traction_GPa"], "rows": ["0 | 0.0 | 0.26", "0.25 | 0.413 | 27.4", "0.45 | 1.008 | 30.7", "0.65 | 1.592 | 27.8", "0.9 | 2.206 | 21.7", "1.4 | 2.965 | 8.74", "2.2 | 3.303 | 2.13", "apart | 3.483 | –"]}, "run_times": ["r²SCAN relaxation of the crystal, in VASP (3 atoms): 308 s on 16 vCPUs (AMD EPYC).", "a search of cuts and their faces on the learned potential PET-MAD (12 atoms): 137 s on 16 vCPUs (AMD EPYC).", "r²SCAN relaxation of a slab, in VASP (12 atoms): 351 s on 16 vCPUs (AMD EPYC).", "r²SCAN trial of moments, in VASP (12 atoms): 298 s on 16 vCPUs (AMD EPYC).", "r²SCAN relaxation of a slab, from a shake, in VASP (12 atoms): 1,042 s on 16 vCPUs (AMD EPYC).", "a search of faces in a wider cell on the learned potential PET-MAD (48 atoms): 254 s on 16 vCPUs (Intel Xeon).", "r²SCAN relaxation of a slab, in VASP, 4 runs (48 to 49 atoms): 538 to 3,575 s each on 32 vCPUs (AMD EPYC, Intel Xeon).", "r²SCAN trial of moments, in VASP, 5 runs (48 to 49 atoms): 1,399 to 8,455 s each on 32 vCPUs (AMD EPYC, Intel Xeon).", "r²SCAN relaxation of a slab, from a shake, in VASP, 2 runs (48 to 49 atoms): 2,928 to 3,394 s each on 32 vCPUs (AMD EPYC, Intel Xeon).", "a search of a guest's sites on the learned potential PET-MAD (48 atoms): 77 s on 16 vCPUs (AMD EPYC).", "r²SCAN single point of the closed cell, in VASP, 3 runs (48 to 49 atoms): 535 to 1,742 s each on 32 vCPUs (AMD EPYC, Intel Xeon).", "r²SCAN single point of a slab, in VASP, 6 runs (48 to 49 atoms): 1,134 to 8,264 s each on 32 vCPUs (AMD EPYC, Intel Xeon).", "r²SCAN single point of a partly opened cut, in VASP, 12 runs (48 to 49 atoms): 600 to 2,934 s each on 32 vCPUs (AMD EPYC, Intel Xeon).", "PBEsol relaxation of the crystal, in VASP (3 atoms): 21 s on 16 vCPUs (AMD EPYC).", "PBEsol single point of the closed cell, in VASP, 2 runs (48 to 49 atoms): 426 to 1,003 s each on 32 vCPUs (AMD EPYC, Intel Xeon).", "PBEsol single point of a slab, in VASP, 4 runs (48 to 49 atoms): 687 to 2,427 s each on 32 vCPUs (AMD EPYC, Intel Xeon).", "PBEsol single point of a partly opened cut, in VASP, 2 runs (48 to 49 atoms): 433 to 1,494 s each on 32 vCPUs (AMD EPYC).", "RPBE relaxation of the crystal, in VASP (3 atoms): 29 s on 16 vCPUs (AMD EPYC).", "RPBE single point of the closed cell, in VASP, 2 runs (48 to 49 atoms): 679 to 1,336 s each on 32 vCPUs (AMD EPYC).", "RPBE single point of a slab, in VASP, 4 runs (48 to 49 atoms): 578 to 1,979 s each on 32 vCPUs (AMD EPYC).", "RPBE single point of a partly opened cut, in VASP, 2 runs (48 to 49 atoms): 501 to 2,084 s each on 32 vCPUs (AMD EPYC, Intel Xeon).", "r²SCAN+rVV10 single point of the closed cell, in VASP, 2 runs (48 to 49 atoms): 1,105 to 1,139 s each on 32 vCPUs (AMD EPYC).", "r²SCAN+rVV10 single point of a slab, in VASP, 4 runs (48 to 49 atoms): 1,374 to 4,296 s each on 32 vCPUs (AMD EPYC, Intel Xeon).", "r²SCAN+rVV10 single point of a partly opened cut, in VASP, 2 runs (48 to 49 atoms): 1,111 to 1,882 s each on 32 vCPUs (AMD EPYC, Intel Xeon).", "a search of a guest's sites under the faces on the learned potential PET-MAD, 2 runs (48 atoms): 13 to 40 s each on 16 vCPUs (AMD EPYC).", "a search of a guest's sites in the crystal on the learned potential PET-MAD (48 atoms): 238 s on 16 vCPUs (AMD EPYC).", "r²SCAN relaxation of the crystal with its guest, in VASP, 4 runs (49 atoms): 1,797 to 6,046 s each on 32 vCPUs (AMD EPYC).", "r²SCAN relaxation of the crystal with its guest, from a shake, in VASP (49 atoms): 4,412 s on 32 vCPUs (AMD EPYC)."]}